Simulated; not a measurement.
{"series": "Thermal ALD on TaSi₂(10-12) from Ta(CH3O)5", "what_changes": "the co-reactant", "about": "These values are gathered from the members' own records, and the series may have further members that aren't given here. A pair of members is compared in the methods that have both. The methods disagree on it if two put it in opposite orders, each by more than any stated margin, and it's otherwise too close to tell if one is within that margin. Signs are counted likewise. A percentage is null where the mean size is within the margin. Agreement between methods doesn't show that they're right.", "quantities": [{"quantity": "the width of the film's window of self-limited growth up to 400 °C, in K (25 for each temperature in it)", "methods_and_checks": ["Our own mean-field simulations of thermal ALD on one face of the film, every 25 °C from 50 to 650 °C, with rate constants from plane-wave DFT: rev-vdW-DF2's structures and vibrations, and each functional's single points. Doses are 10 Pa of the precursor for 2 s and 100 Pa of each co-reactant for 10 s. optB88-vdW is close kin to rev-vdW-DF2, and RPBE has no dispersion, which can give a molecule a false barrier to landing. The model has only the film's own surface and buries free carbon only where a quantity says so, so it can miss the decomposition that ends a real window. It assumes that by-products never return, so that an uphill cycle can run, that a dose of Si or B limits itself, and that just one layer of a compound film can react in a cycle, and mixes freely. It also assumes that H and a co-reactant's own species don't crowd the precursor's, though in DFT's layers they do. Many windows rest on that, so a note gives rev-vdW-DF2's value with shared crowding where it differs. Each cycle has its own list of steps, whose choice can change a carbon-bearing precursor's growth hundreds of times, and decide whether there is any. A full layer can jam, since a step's products need their whole size in it, which can give a false lack of growth. Growth can be very sensitive to those sizes: making one residue 7% smaller cut one cycle's a hundredfold, and giving fragments that differ only in H their own sizes, in place of one, moved some onsets by over 200 K, in several functionals alike. Growth counts as the film's where it's near its composition, the precursor doesn't go on depositing with its residues, and no one foreign solid stays favoured, with over one atom a nm² of its foreign elements on the face, through all the doses (in unlimited growth, the precursor's) of the last cycle, or of most of the last ones where they swing. One usually is after some dose, so a real film may be impure. Growth doesn't count as self-limited where a longer dose of the precursor, or of a co-reactant with Al or Zn, was found to raise the deposit steeply, to several layers. All four functionals put every checked deposition from a halide, a carbonyl or RuO4 too far uphill, by about half of its enthalpy's mean size, so a lack of growth, or etching, may be false even where they agree. This model missed our pass mark against published processes (70% of each outcome right, and temperatures within 50 K, better than guessing their median and 75% in order). So did an earlier version, whose cases guided its changes. It ran at its own doses, on flat faces, and is fitted to no case, but wasn't built blind to any. Growth counted, self-limited or not, at any temperature that the paper tried, unless one foreign solid stayed favoured. The figures are rev-vdW-DF2's. Its new cases are too few for a pass. Of 6 processes that grew the metal, it grew it in 3, but all of those are just old cases with one more dose. In 6 that grew an oxide or a nitride, it grew no metal, but nothing else either. For 7 precursors, its temperatures of decomposition were a mean 219 K from the published ones (42% of the absolute temperature; +162 K with its sign), or 120 K (23%; +40 K) if their carbon can become graphite, against 85 K for guessing their median. Many of the published ones are only upper bounds, and one is disputed. On the old cases, which are no test of the changes, it grew the metal in 19 of the 24 that did (RPBE in 4, and rev-vdW-DF2 in 2 if every adsorbate crowds every other), and wrongly in 3 of the 11 that didn't. It was off by 78 K (16%; +58 K) in 18 lowest reported temperatures of growth, against 47 K for guessing, and by 267 K (50%; +255 K) in 8 of decomposition, or 126 K (24%; +37 K) with graphite, against 86 K. Temperatures outside 50 to 650 °C count as those ends, and without graphite 9 of the 15 precursors didn't decompose below 650 °C. Most of the processes that grew the metal burn the ligands of Ru, Rh or Ir, and none confirms the model's growth from a chloride, or of a silicide or an aluminide. The model also missed our pass mark on published processes for Co, Cu, Ni, Pt, W and four nitrides, with no silicide or aluminide among them. They were listed beforehand, but the model was then changed after runs on closely related cycles, and a few weren't calculated. In rev-vdW-DF2 it grew the metal in 13 of 15 that did (7 if every adsorbate crowds every other, and 4 in RPBE), though two of those were only a Cu precursor's own decomposition. The count stayed at 13 until more of nitrogen's steps were added, which made it 14, but that came after these results had been seen, so the gain is no test. It grew the metal in just 2 of 12 more that had been set aside as poorer tests. It grew a conducting nitride in 2 of 10 that did, and only from 450 °C. Of 28 that gave an oxide, another nitride or nothing, it wrongly grew the conductor in 11 (4 with that crowding), and nothing in 14. With O₂ or O₃ as the only co-reactant, all 12 processes of Co, Cu, Ni and W really gave oxides, but it gave the metal in 7. It was off by a mean 122 K (23% of the absolute temperature; +89 K with its sign) in 11 lowest reported temperatures of growth, most of all on the nitrides, against 79 K for guessing their median. In 11 temperatures of decomposition, many only bounds and none on Cu or Ni, it was off by 264 K (51%; +264 K), or 135 K (26%; +84 K) with graphite, against 66 K. Those figures count as 650 °C the 2 that didn't grow below that, and the 7 that didn't decompose (1 with graphite)."], "members": [{"member": "Si2Cl6 and then H2", "note": "Any metal from the precursor by itself grows at this compound face's rates, though it would soon cover the face, so such growth may be false. The precursor's carbon has no sink in the model's main runs, so any that stays shuts the face, and limits the growth by assumption. A lack of deposition by the precursor alone, or a window's upper end, is therefore no sign that it's stable. In the other limit, if its carbon can also become graphite with no barrier, which may be too easy, the precursor alone still stops up to 650 °C in rev-vdW-DF2. Other residues, or fragments that don't reach bare C, can still shut the face, so that is no sign of stability either. Near or below the simulated amounts of O*, DFT's layers rebuild the face or react, so their saturation is unsure, and a real face may go on reacting.", "rev-vdW-DF2": 0.0, "r²SCAN+rVV10": 0.0, "optB88-vdW": 0.0, "RPBE": 0.0}, {"member": "Si2H6", "note": "Any metal from the precursor by itself grows at this compound face's rates, though it would soon cover the face, so such growth may be false. The precursor's carbon has no sink in the model's main runs, so any that stays shuts the face, and limits the growth by assumption. A lack of deposition by the precursor alone, or a window's upper end, is therefore no sign that it's stable. In the other limit, if its carbon can also become graphite with no barrier, which may be too easy, the precursor alone still stops up to 650 °C in rev-vdW-DF2. Other residues, or fragments that don't reach bare C, can still shut the face, so that is no sign of stability either. Growth counts as self-limited at 575 to 650 °C in rev-vdW-DF2, though it's unlimited at a lower temperature. Only thresholds tell the two apart, so it may still rise in step with the dose. Near or below the simulated amounts of O* and Si*, DFT's layers rebuild the face or react, so their saturation is unsure, and a real face may go on reacting.", "rev-vdW-DF2": 0.0, "r²SCAN+rVV10": 0.0, "optB88-vdW": 0.0, "RPBE": 0.0}, {"member": "Si3H8", "note": "Any metal from the precursor by itself grows at this compound face's rates, though it would soon cover the face, so such growth may be false. The precursor's carbon has no sink in the model's main runs, so any that stays shuts the face, and limits the growth by assumption. A lack of deposition by the precursor alone, or a window's upper end, is therefore no sign that it's stable. In the other limit, if its carbon can also become graphite with no barrier, which may be too easy, the precursor alone still stops up to 650 °C in rev-vdW-DF2. Other residues, or fragments that don't reach bare C, can still shut the face, so that is no sign of stability either. Growth counts as self-limited at 575 to 650 °C in rev-vdW-DF2, though it's unlimited at a lower temperature. Only thresholds tell the two apart, so it may still rise in step with the dose. Near or below the simulated amounts of O* and Si*, DFT's layers rebuild the face or react, so their saturation is unsure, and a real face may go on reacting.", "rev-vdW-DF2": 0.0, "r²SCAN+rVV10": 0.0, "optB88-vdW": 0.0, "RPBE": 0.0}, {"member": "SiCl4 and then H2", "note": "Any metal from the precursor by itself grows at this compound face's rates, though it would soon cover the face, so such growth may be false. The precursor's carbon has no sink in the model's main runs, so any that stays shuts the face, and limits the growth by assumption. A lack of deposition by the precursor alone, or a window's upper end, is therefore no sign that it's stable. In the other limit, if its carbon can also become graphite with no barrier, which may be too easy, the precursor alone still stops up to 650 °C in rev-vdW-DF2. Other residues, or fragments that don't reach bare C, can still shut the face, so that is no sign of stability either. Near or below the simulated amounts of O*, DFT's layers rebuild the face or react, so their saturation is unsure, and a real face may go on reacting.", "rev-vdW-DF2": 0.0, "r²SCAN+rVV10": 0.0, "optB88-vdW": 0.0, "RPBE": 0.0}, {"member": "SiH2Cl2", "note": "Any metal from the precursor by itself grows at this compound face's rates, though it would soon cover the face, so such growth may be false. The precursor's carbon has no sink in the model's main runs, so any that stays shuts the face, and limits the growth by assumption. A lack of deposition by the precursor alone, or a window's upper end, is therefore no sign that it's stable. In the other limit, if its carbon can also become graphite with no barrier, which may be too easy, the precursor alone still stops up to 650 °C in rev-vdW-DF2. Other residues, or fragments that don't reach bare C, can still shut the face, so that is no sign of stability either. Growth counts as self-limited at 575 to 650 °C in rev-vdW-DF2, though it's unlimited at a lower temperature. Only thresholds tell the two apart, so it may still rise in step with the dose. Near or below the simulated amounts of O*, Si* and SiCl*, DFT's layers rebuild the face or react, so their saturation is unsure, and a real face may go on reacting.", "rev-vdW-DF2": 0.0, "r²SCAN+rVV10": 0.0, "optB88-vdW": 0.0, "RPBE": 0.0}, {"member": "SiH2I2", "note": "Any metal from the precursor by itself grows at this compound face's rates, though it would soon cover the face, so such growth may be false. The precursor's carbon has no sink in the model's main runs, so any that stays shuts the face, and limits the growth by assumption. A lack of deposition by the precursor alone, or a window's upper end, is therefore no sign that it's stable. In the other limit, if its carbon can also become graphite with no barrier, which may be too easy, the precursor alone still stops up to 650 °C in rev-vdW-DF2. Other residues, or fragments that don't reach bare C, can still shut the face, so that is no sign of stability either. Growth counts as self-limited at 575 to 650 °C in rev-vdW-DF2, though it's unlimited at a lower temperature. Only thresholds tell the two apart, so it may still rise in step with the dose. Near or below the simulated amounts of O* and Si*, DFT's layers rebuild the face or react, so their saturation is unsure, and a real face may go on reacting.", "rev-vdW-DF2": 0.0, "r²SCAN+rVV10": 0.0, "optB88-vdW": 0.0, "RPBE": 0.0}, {"member": "SiH3CH3", "note": "Any metal from the precursor by itself grows at this compound face's rates, though it would soon cover the face, so such growth may be false. The precursor's carbon has no sink in the model's main runs, so any that stays shuts the face, and limits the growth by assumption. A lack of deposition by the precursor alone, or a window's upper end, is therefore no sign that it's stable. In the other limit, if its carbon can also become graphite with no barrier, which may be too easy, the precursor alone still stops up to 650 °C in rev-vdW-DF2. Other residues, or fragments that don't reach bare C, can still shut the face, so that is no sign of stability either. Near or below the simulated amounts of O* and Si*, DFT's layers rebuild the face or react, so their saturation is unsure, and a real face may go on reacting.", "rev-vdW-DF2": 0.0, "r²SCAN+rVV10": 0.0, "optB88-vdW": 0.0, "RPBE": 0.0}, {"member": "SiH3Cl", "note": "Any metal from the precursor by itself grows at this compound face's rates, though it would soon cover the face, so such growth may be false. The precursor's carbon has no sink in the model's main runs, so any that stays shuts the face, and limits the growth by assumption. A lack of deposition by the precursor alone, or a window's upper end, is therefore no sign that it's stable. In the other limit, if its carbon can also become graphite with no barrier, which may be too easy, the precursor alone still stops up to 650 °C in rev-vdW-DF2. Other residues, or fragments that don't reach bare C, can still shut the face, so that is no sign of stability either. Growth counts as self-limited at 575 to 650 °C in rev-vdW-DF2, though it's unlimited at a lower temperature. Only thresholds tell the two apart, so it may still rise in step with the dose. Near or below the simulated amounts of O*, Si* and SiCl*, DFT's layers rebuild the face or react, so their saturation is unsure, and a real face may go on reacting.", "rev-vdW-DF2": 0.0, "r²SCAN+rVV10": 0.0, "optB88-vdW": 0.0, "RPBE": 0.0}, {"member": "SiH3N(CH3)2", "note": "Any metal from the precursor by itself grows at this compound face's rates, though it would soon cover the face, so such growth may be false. At 650 °C in r²SCAN+rVV10 the deposit rises in step with the precursor's dose, though the precursor alone deposits almost nothing. That run has only the shared steps, and may crowd the precursor's own O, N or Si differently, so either result may be false. The precursor's carbon has no sink in the model's main runs, so any that stays shuts the face, and limits the growth by assumption. A lack of deposition by the precursor alone, or a window's upper end, is therefore no sign that it's stable. In the other limit, if its carbon can also become graphite with no barrier, which may be too easy, the precursor alone still stops up to 650 °C in rev-vdW-DF2. Other residues, or fragments that don't reach bare C, can still shut the face, so that is no sign of stability either. Near or below the simulated amounts of O* and Si*, DFT's layers rebuild the face or react, so their saturation is unsure, and a real face may go on reacting.", "rev-vdW-DF2": 0.0, "r²SCAN+rVV10": 0.0, "optB88-vdW": 0.0, "RPBE": 0.0}, {"member": "SiH4", "note": "Any metal from the precursor by itself grows at this compound face's rates, though it would soon cover the face, so such growth may be false. The precursor's carbon has no sink in the model's main runs, so any that stays shuts the face, and limits the growth by assumption. A lack of deposition by the precursor alone, or a window's upper end, is therefore no sign that it's stable. In the other limit, if its carbon can also become graphite with no barrier, which may be too easy, the precursor alone still stops up to 650 °C in rev-vdW-DF2. Other residues, or fragments that don't reach bare C, can still shut the face, so that is no sign of stability either. Growth counts as self-limited at 575 to 650 °C in rev-vdW-DF2, though it's unlimited at a lower temperature. Only thresholds tell the two apart, so it may still rise in step with the dose. Near or below the simulated amounts of O* and Si*, DFT's layers rebuild the face or react, so their saturation is unsure, and a real face may go on reacting.", "rev-vdW-DF2": 0.0, "r²SCAN+rVV10": 0.0, "optB88-vdW": 0.0, "RPBE": 0.0}, {"member": "SiH4 and then H2", "note": "Any metal from the precursor by itself grows at this compound face's rates, though it would soon cover the face, so such growth may be false. The precursor's carbon has no sink in the model's main runs, so any that stays shuts the face, and limits the growth by assumption. A lack of deposition by the precursor alone, or a window's upper end, is therefore no sign that it's stable. In the other limit, if its carbon can also become graphite with no barrier, which may be too easy, the precursor alone still stops up to 650 °C in rev-vdW-DF2. Other residues, or fragments that don't reach bare C, can still shut the face, so that is no sign of stability either. Growth counts as self-limited at 575 to 600 °C in rev-vdW-DF2, though it's unlimited at a lower temperature. Only thresholds tell the two apart, so it may still rise in step with the dose. Near or below the simulated amounts of O* and Si*, DFT's layers rebuild the face or react, so their saturation is unsure, and a real face may go on reacting.", "rev-vdW-DF2": 0.0, "r²SCAN+rVV10": 0.0, "optB88-vdW": 0.0, "RPBE": 0.0}, {"member": "SiHCl3 and then H2", "note": "Any metal from the precursor by itself grows at this compound face's rates, though it would soon cover the face, so such growth may be false. The precursor's carbon has no sink in the model's main runs, so any that stays shuts the face, and limits the growth by assumption. A lack of deposition by the precursor alone, or a window's upper end, is therefore no sign that it's stable. In the other limit, if its carbon can also become graphite with no barrier, which may be too easy, the precursor alone still stops up to 650 °C in rev-vdW-DF2. Other residues, or fragments that don't reach bare C, can still shut the face, so that is no sign of stability either. Near or below the simulated amounts of Cl* and O*, DFT's layers rebuild the face or react, so their saturation is unsure, and a real face may go on reacting.", "rev-vdW-DF2": 0.0, "r²SCAN+rVV10": 0.0, "optB88-vdW": 0.0, "RPBE": 0.0}], "agreement": {"margin": 25.0, "all methods but RPBE": {"on_each_member's_sign": {"agree": 0, "disagree": 0, "too_close_to_tell": 12}, "on_each_pair's_order": {"agree": 0, "disagree": 0, "too_close_to_tell": 66}}, "all methods": {"on_each_member's_sign": {"agree": 0, "disagree": 0, "too_close_to_tell": 12}, "on_each_pair's_order": {"agree": 0, "disagree": 0, "too_close_to_tell": 66}}, "r²SCAN+rVV10 against rev-vdW-DF2": {"on_each_member's_sign": {"agree": 0, "disagree": 0, "too_close_to_tell": 12}, "on_each_pair's_order": {"agree": 0, "disagree": 0, "too_close_to_tell": 66}, "mean_difference": 0.0, "mean_absolute_difference_as_percent_of_the_mean_size": null, "mean_absolute_difference_in_changes_between_members_as_percent_of_their_mean_size": null}, "optB88-vdW against rev-vdW-DF2": {"on_each_member's_sign": {"agree": 0, "disagree": 0, "too_close_to_tell": 12}, "on_each_pair's_order": {"agree": 0, "disagree": 0, "too_close_to_tell": 66}, "mean_difference": 0.0, "mean_absolute_difference_as_percent_of_the_mean_size": null, "mean_absolute_difference_in_changes_between_members_as_percent_of_their_mean_size": null}, "RPBE against rev-vdW-DF2": {"on_each_member's_sign": {"agree": 0, "disagree": 0, "too_close_to_tell": 12}, "on_each_pair's_order": {"agree": 0, "disagree": 0, "too_close_to_tell": 66}, "mean_difference": 0.0, "mean_absolute_difference_as_percent_of_the_mean_size": null, "mean_absolute_difference_in_changes_between_members_as_percent_of_their_mean_size": null}}}]}